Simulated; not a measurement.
{"series": "Diffusion of Zn in place of Al, with one Al vacancy, along grain boundaries of IrAl (CsCl type)", "what_changes": "the boundary", "about": "These values are gathered from the members' own records, and the series may have further members that aren't given here. A pair of members is compared in the methods that have both. The methods disagree on it if two put it in opposite orders, each by more than any stated margin, and it's otherwise too close to tell if one is within that margin. Signs are counted likewise. A percentage is null where the mean size is within the margin. Agreement between methods doesn't show that they're right.", "quantities": [{"quantity": "migration barrier in the easiest direction, in eV", "methods_and_checks": ["r²SCAN forms and saddles in the DFT code, from a learned potential's search, with the other methods as single points on those structures, scaled to their own lattices. They're at 0 K, with one defect in a small periodic cell. Each migration barrier counts from the lowest state in its own cell, so a boundary that binds the mover can have a higher one than the crystal and still carry more. A migration barrier leaves out the cost of forming the defect. Antisites weren't sought beside a guest, while one of the host's own defects stands for any small group that was found with that atom less or more. Too few measurements could be compared to pass or fail our migration barriers in conducting compounds. The mean error of r²SCAN was 1.56 eV for 3 loosely measured activation energies of guests in films of TiN (205% of their size, with all of ours too high). Such measurements disagree widely, and a film may have open gaps between its grains."], "members": [{"member": "Σ3 (112)[1-10] symmetric tilt boundary", "r²SCAN": 2.25, "PBEsol": 2.22, "RPBE": 1.96}, {"member": "Σ5 (310)[001] symmetric tilt boundary", "r²SCAN": 1.09, "PBEsol": 1.08, "RPBE": 0.93}, {"member": "Σ3 (111)[1-10] symmetric tilt boundary"}]}, {"quantity": "segregation energy of the lowest state, in eV (negative where it's bound)", "methods_and_checks": ["r²SCAN forms and saddles in the DFT code, from a learned potential's search, with the other methods as single points on those structures, scaled to their own lattices. They're at 0 K, with one defect in a small periodic cell. Each migration barrier counts from the lowest state in its own cell, so a boundary that binds the mover can have a higher one than the crystal and still carry more. A migration barrier leaves out the cost of forming the defect. Antisites weren't sought beside a guest, while one of the host's own defects stands for any small group that was found with that atom less or more. Too few measurements could be compared to pass or fail our migration barriers in conducting compounds. The mean error of r²SCAN was 1.56 eV for 3 loosely measured activation energies of guests in films of TiN (205% of their size, with all of ours too high). Such measurements disagree widely, and a film may have open gaps between its grains. The perfect crystal's energy, from which a segregation energy counts, is corrected to a cell of 432 sites, by r²SCAN's change there, in every method. "], "members": [{"member": "Σ3 (112)[1-10] symmetric tilt boundary", "r²SCAN": 0.52, "PBEsol": 0.48, "RPBE": 0.49}, {"member": "Σ5 (310)[001] symmetric tilt boundary"}, {"member": "Σ3 (111)[1-10] symmetric tilt boundary"}]}, {"quantity": "migration barrier in the easiest direction less the perfect crystal's, in eV", "methods_and_checks": ["r²SCAN forms and saddles in the DFT code, from a learned potential's search, with the other methods as single points on those structures, scaled to their own lattices. They're at 0 K, with one defect in a small periodic cell. Each migration barrier counts from the lowest state in its own cell, so a boundary that binds the mover can have a higher one than the crystal and still carry more. A migration barrier leaves out the cost of forming the defect. Antisites weren't sought beside a guest, while one of the host's own defects stands for any small group that was found with that atom less or more. Too few measurements could be compared to pass or fail our migration barriers in conducting compounds. The mean error of r²SCAN was 1.56 eV for 3 loosely measured activation energies of guests in films of TiN (205% of their size, with all of ours too high). Such measurements disagree widely, and a film may have open gaps between its grains."], "members": [{"member": "Σ3 (112)[1-10] symmetric tilt boundary", "r²SCAN": -0.33, "PBEsol": -0.3, "RPBE": -0.32}, {"member": "Σ5 (310)[001] symmetric tilt boundary", "r²SCAN": -1.49, "PBEsol": -1.45, "RPBE": -1.35}, {"member": "Σ3 (111)[1-10] symmetric tilt boundary"}]}, {"quantity": "activation energy of that mover's dilute flux in the easiest direction less the perfect crystal's, in eV (with the segregation energy counted)", "methods_and_checks": ["r²SCAN forms and saddles in the DFT code, from a learned potential's search, with the other methods as single points on those structures, scaled to their own lattices. They're at 0 K, with one defect in a small periodic cell. Each migration barrier counts from the lowest state in its own cell, so a boundary that binds the mover can have a higher one than the crystal and still carry more. A migration barrier leaves out the cost of forming the defect. Antisites weren't sought beside a guest, while one of the host's own defects stands for any small group that was found with that atom less or more. Too few measurements could be compared to pass or fail our migration barriers in conducting compounds. The mean error of r²SCAN was 1.56 eV for 3 loosely measured activation energies of guests in films of TiN (205% of their size, with all of ours too high). Such measurements disagree widely, and a film may have open gaps between its grains. The perfect crystal's energy, from which a segregation energy counts, is corrected to a cell of 432 sites, by r²SCAN's change there, in every method. "], "members": [{"member": "Σ3 (112)[1-10] symmetric tilt boundary", "r²SCAN": 0.19, "PBEsol": 0.18, "RPBE": 0.17}, {"member": "Σ5 (310)[001] symmetric tilt boundary"}, {"member": "Σ3 (111)[1-10] symmetric tilt boundary"}]}]}